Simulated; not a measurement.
{"material": "I4/mmm Sr₄As₂O(001) on P6₃/mmc SrIn₂P₂(0001)", "family": "junctions of semiconductors and insulators", "design": {"substrate": "SrIn2P2", "film": "Sr4As2O", "fit": 1}, "method": "One abrupt interface between two stoichiometric slabs in vacuum, at 0 K, with the film strained to the substrate. Indices are on the axes of each space group's standard setting. Each crystal was relaxed beforehand in r²SCAN+rVV10 in VASP. The learned potential PET-MAD ranked its faces and endings, and with D3 chose the arrangement, and but for magnetic metals and some other magnets set the film's thinning and inner displacements and each slab's far face, which DFT holds as they are. r²SCAN+rVV10 in our DFT code (PAW, 480 eV, dipole correction) relaxed up to 6 Å on each side of the interface, and the same atoms of each slab alone, for up to three pairs of endings. The values are those of the pair with the highest work of separation less the cost of its two cuts, which is the potential's less what the bare slabs gain in DFT. Band edges are those of the unstrained bulk crystals in HSE06, plus any spin–orbit shift from r²SCAN in VASP, lined up by the atoms' potentials in each slab's middle, and followed to the interface along any field there.", "check_against_measurements": {"summary": "The valence offsets were compared with published measurements on 103 pairs, whatever face was measured, and the conduction offsets on 40, many of them derived from measured gaps. They were 0.91 and 0.93 eV off (root mean square). Half of the valence offsets were within 0.38 eV, but 19 missed by over 1 eV, and the worst by 3.9 eV. Sorted afterwards, those with a face that is said to be made neutral by a partly filled plane, or with a warning of a field, did no better than predicting no change, and those with a gap of over 6 eV were about 1.2 eV off. The work and the dipole are unchecked. About a fifth of the library was added after this comparison: most of its magnets, ordered alloys and semimetals, every crystal of over 24 atoms, and those with Pr, Nd or a noble gas.", "properties": {"valence offset": {"bar": "missed, with a mean error in a change of 0.92 eV, against a bar of 0.35 and 1.76 for predicting no change", "least_change_taken_as_resolved": "0.95 eV"}, "conduction offset": {"bar": "missed, with a mean error in a change of 0.70 eV, against a bar of 0.35 and 1.42 for predicting no change", "least_change_taken_as_resolved": "0.95 eV"}}}, "known_limit": "Our DFT code often warns that a k-mesh, which is shifted off Γ, lacks the crystal's symmetry. For 107 bulk crystals with that warning, the HSE06 gaps were within 0.1 eV of VASP's. Its effect on the slabs is untested.", "warnings": ["Nothing tests how far the two crystals would react in time, or whether this interface could be grown. Other faces, endings or oxygen contents can give very different values."], "caution": "Some of these results are doubtful; see the notes after them.", "substrate": {"formula": "SrIn2P2", "space_group": "P6_3/mmc", "lattice_lengths_A": [4.108, 4.108, 17.88], "face": "(0001)", "cells_in_the_ending": 1, "outer_planes_before_relaxing": "In, P at 1.1 Å", "on_the_relaxed_bare_face": "each element's outermost atom lies at a depth of 0.0 Å for In, 1.6 Å for P and 3.7 Å for Sr", "hse06_gap_eV": 1.0, "r2scan_rvv10_gap_without_spin_orbit_coupling_eV": 0.78, "spin_orbit_coupling_included": true, "bare_ionisation_energy_eV": 4.66, "bare_electron_affinity_eV": 3.66}, "film": {"formula": "Sr4As2O", "space_group": "I4/mmm", "lattice_lengths_A": [4.839, 4.839, 16.302], "face": "(001)", "cells_in_the_ending": 1, "outer_planes_before_relaxing": "Sr, As at 0.6 Å, Sr₂O at 2.8 Å", "on_the_relaxed_bare_face": "each element's outermost atom lies at a depth of 0.0 Å for Sr, 0.5 Å for As and 2.6 Å for O", "note": "The lattice lengths are the unstrained crystal's, and the bare levels the strained film's.", "hse06_gap_eV": 1.75, "r2scan_rvv10_gap_without_spin_orbit_coupling_eV": 1.52, "spin_orbit_coupling_included": true, "bare_ionisation_energy_eV": 3.82, "bare_electron_affinity_eV": 2.08}, "fit": "3 cells of Sr₄As₂O(001) on 5 of SrIn₂P₂(0001), with [1-10] along [1-100], in 73.1 Å² and 138 atoms; the film is strained by +4.0% and +0.0% in the plane and −0.8% along its normal", "values": {"valence_offset_eV": -1.45, "conduction_offset_eV": -0.7, "work_of_separation_J_per_m2": 1.06, "shortest_distance_across_A": 2.76, "interface_dipole_eV": -2.29, "alignment": "staggered (type II), with the lower conduction edge in Sr₄As₂O and the higher valence edge in SrIn₂P₂"}, "standard_errors": {"valence_offset_eV": 0.2, "conduction_offset_eV": 0.2, "interface_dipole_eV": 0.2}, "definitions": {"valence_offset_eV": "The film's valence edge less the substrate's.", "conduction_offset_eV": "The film's conduction edge less the substrate's.", "work_of_separation_J_per_m2": "The energy to part the interface into two relaxed slabs, with the film still strained.", "shortest_distance_across_A": "The shortest distance between an atom of the substrate and one of the film.", "interface_dipole_eV": "How far joining raises the film's levels against the substrate's, from where a common vacuum level puts them.", "standard_errors": "Rough allowances for tied endings, a field in a slab, charge in r²SCAN's bands or a semimetal's gap on the k-mesh. They aren't statistical, and leave out the method's own error."}, "search": ["the learned potential PET-MAD, with D3's dispersion, relaxed 32 placings, and has a work of separation of 1.15 J/m² for this one", "SrIn₂P₂ ends, before relaxing and in one cell of its face, in In, P at 1.1 Å", "Sr₄As₂O ends, before relaxing and in one cell of its face, in Sr, As at 0.6 Å, Sr₂O at 2.8 Å"], "other_endings": [], "bonding": "shortest distance across 2.76 Å (As–In, the film's atom first); contacts within 1.17 times their covalent radii and 0.7 Å of both atoms' shortest: As–In 4.1 per nm² at 2.76–2.97 Å, Sr–In 8.2 per nm² at 3.07–3.51 Å, Sr–P 4.1 per nm² at 3.13–3.27 Å", "structure": {"cell_A": [[0.0, 7.115, 0.0], [-10.269, -3.557, 0.0], [0.0, 0.0, 61.44]], "symbols": "In P Sr P In In P Sr P In In P Sr P In In P Sr P In In P Sr P In In P Sr P In In P Sr P In In P Sr P In In P Sr P In In P Sr P In In P Sr P In In P Sr P In In P Sr P In In P Sr P In In P Sr P In Sr As Sr Sr O As Sr Sr As Sr Sr O As Sr Sr As Sr Sr O As Sr Sr As Sr Sr O As Sr Sr As Sr Sr O As Sr Sr As Sr Sr O As Sr Sr As Sr Sr O As Sr Sr As Sr Sr O As Sr Sr As Sr Sr O As Sr", "substrate_atoms": 75, "positions_from_the_learned_potential_A": [[-6.16, 1.19, 6.74], [-8.22, 2.37, 7.95], [-8.21, 0.0, 9.88], [-6.16, 1.19, 11.86], [-8.22, 2.37, 13.0], [-8.22, 2.37, 15.78], [-6.16, 1.19, 16.91], [-8.22, -0.0, 18.86], [-8.22, 2.37, 20.8], [-6.16, 1.19, 21.94], [-6.16, 1.19, 24.72], [-8.22, 2.37, 25.85], [-8.25, -0.07, 27.8], [-6.18, 1.25, 29.36], [-7.92, 2.16, 30.93], [-2.05, 1.19, 6.74], [-4.11, 2.37, 7.95], [-4.11, 0.0, 9.88], [-2.05, 1.19, 11.86], [-4.11, 2.37, 13.0], [-4.11, 2.37, 15.78], [-2.05, 1.19, 16.91], [-4.11, -0.0, 18.86], [-4.11, 2.37, 20.8], [-2.05, 1.19, 21.94], [-2.05, 1.19, 24.72], [-4.11, 2.37, 25.85], [-4.08, 0.06, 27.69], [-2.15, 1.08, 30.03], [-4.53, 2.76, 30.89], [-4.11, 4.74, 6.74], [-6.16, -1.18, 7.95], [-6.16, 3.56, 9.88], [-4.11, 4.74, 11.86], [-6.16, -1.19, 13.0], [-6.16, -1.19, 15.78], [-4.11, 4.74, 16.91], [-6.16, 3.56, 18.86], [-6.16, -1.19, 20.8], [-4.11, 4.74, 21.94], [-4.11, 4.74, 24.72], [-6.16, -1.19, 25.85], [-6.2, 3.62, 27.69], [-4.09, 4.81, 29.36], [-5.73, -0.79, 30.9], [-8.22, -2.37, 6.74], [0.0, 2.37, 7.95], [-10.27, -3.56, 9.88], [-8.22, -2.37, 11.86], [0.0, 2.37, 13.0], [0.0, 2.37, 15.78], [-8.22, -2.37, 16.91], [0.0, 0.0, 18.86], [0.0, 2.37, 20.8], [-8.22, -2.37, 21.94], [-8.22, -2.37, 24.72], [0.0, 2.37, 25.85], [-0.0, 7.06, 27.93], [-8.12, -2.48, 30.03], [-0.0, 2.04, 31.05], [-0.0, 4.74, 6.74], [-2.05, 5.93, 7.95], [-2.05, 3.56, 9.88], [0.0, 4.74, 11.86], [-2.05, 5.93, 13.0], [-2.05, 5.93, 15.78], [0.0, 4.74, 16.91], [-2.05, 3.56, 18.86], [-2.05, 5.93, 20.8], [0.0, 4.74, 21.94], [0.0, 4.74, 24.72], [-2.05, 5.93, 25.85], [-2.02, 3.49, 27.8], [-0.0, 4.58, 30.22], [-2.35, 5.71, 30.93], [-0.01, 5.14, 54.7], [-0.0, 1.56, 54.18], [-1.72, -0.2, 52.01], [-8.56, 3.35, 52.01], [-0.0, 5.13, 52.11], [-0.01, 1.57, 49.8], [-0.01, 5.13, 49.18], [-0.01, 1.58, 46.7], [-0.0, 5.13, 46.08], [-8.56, 3.35, 43.89], [-1.72, -0.2, 43.9], [-0.01, 1.58, 43.89], [-0.01, 5.13, 41.71], [-0.01, 1.58, 41.09], [-0.01, 5.13, 38.6], [-0.0, 1.57, 37.99], [-1.69, -0.21, 35.96], [-8.58, 3.35, 35.96], [-10.27, 1.56, 35.98], [-10.27, -1.87, 33.75], [-10.27, 1.45, 33.29], [-6.85, -1.97, 54.7], [-6.85, 1.56, 54.18], [-8.57, -0.2, 52.01], [-5.14, -0.2, 52.01], [-6.85, -1.98, 52.11], [-6.85, 1.57, 49.8], [-6.85, -1.98, 49.18], [-6.85, 1.58, 46.7], [-6.85, -1.98, 46.08], [-5.14, -0.2, 43.89], [-8.56, -0.2, 43.9], [-6.85, 1.58, 43.89], [-6.85, -1.98, 41.71], [-6.85, 1.58, 41.09], [-6.85, -1.98, 38.6], [-6.85, 1.57, 37.99], [-8.54, -0.19, 35.92], [-5.14, -0.23, 35.66], [-6.84, -2.0, 35.73], [-7.19, 1.69, 33.61], [-7.24, -2.26, 33.13], [-3.43, 1.59, 54.7], [-3.43, 5.12, 54.18], [-5.14, 3.35, 52.01], [-1.72, 3.35, 52.01], [-3.43, 1.57, 52.11], [-3.43, 5.13, 49.8], [-3.43, 1.58, 49.18], [-3.43, 5.13, 46.7], [-3.43, 1.57, 46.08], [-1.72, 3.35, 43.89], [-5.14, 3.35, 43.9], [-3.43, 5.14, 43.89], [-3.43, 1.57, 41.71], [-3.43, 5.13, 41.09], [-3.43, 1.58, 38.6], [-3.43, 5.13, 37.99], [-5.13, 3.33, 35.68], [-1.73, 3.37, 35.91], [-3.43, 1.56, 35.72], [-3.08, 5.25, 33.61], [-3.03, 1.31, 33.13]], "relaxed_positions_A": [[-6.16, 1.19, 6.74], [-8.22, 2.37, 7.95], [-8.21, 0.0, 9.88], [-6.16, 1.19, 11.86], [-8.22, 2.37, 13.0], [-8.22, 2.37, 15.78], [-6.16, 1.19, 16.91], [-8.22, 0.0, 18.86], [-8.22, 2.37, 20.8], [-6.16, 1.19, 21.94], [-6.16, 1.19, 24.72], [-8.22, 2.37, 25.85], [-8.24, -0.06, 27.8], [-6.17, 1.26, 29.38], [-7.95, 2.19, 30.94], [-2.05, 1.19, 6.74], [-4.11, 2.37, 7.95], [-4.11, 0.0, 9.88], [-2.05, 1.19, 11.86], [-4.11, 2.37, 13.0], [-4.11, 2.37, 15.78], [-2.05, 1.19, 16.91], [-4.11, 0.0, 18.86], [-4.11, 2.37, 20.8], [-2.05, 1.19, 21.94], [-2.05, 1.19, 24.72], [-4.11, 2.37, 25.85], [-4.07, 0.06, 27.69], [-2.15, 1.12, 30.0], [-4.52, 2.75, 30.88], [-4.11, 4.74, 6.74], [-6.16, -1.18, 7.95], [-6.16, 3.56, 9.88], [-4.11, 4.74, 11.86], [-6.16, -1.19, 13.0], [-6.16, -1.19, 15.78], [-4.11, 4.74, 16.91], [-6.16, 3.56, 18.86], [-6.16, -1.19, 20.8], [-4.11, 4.74, 21.94], [-4.11, 4.74, 24.72], [-6.16, -1.19, 25.85], [-6.2, 3.62, 27.69], [-4.1, 4.81, 29.38], [-5.75, -0.81, 30.88], [-8.22, -2.37, 6.74], [0.0, 2.37, 7.95], [-10.27, -3.56, 9.88], [-8.22, -2.37, 11.86], [0.0, 2.37, 13.0], [0.0, 2.37, 15.78], [-8.22, -2.37, 16.91], [0.0, 0.0, 18.86], [0.0, 2.37, 20.8], [-8.22, -2.37, 21.94], [-8.22, -2.37, 24.72], [0.0, 2.37, 25.85], [-0.0, 7.06, 27.92], [-8.12, -2.43, 29.99], [0.0, 2.07, 31.04], [-0.0, 4.74, 6.74], [-2.05, 5.93, 7.95], [-2.05, 3.56, 9.88], [0.0, 4.74, 11.86], [-2.05, 5.93, 13.0], [-2.05, 5.93, 15.78], [0.0, 4.74, 16.91], [-2.05, 3.56, 18.86], [-2.05, 5.93, 20.8], [0.0, 4.74, 21.94], [0.0, 4.74, 24.72], [-2.05, 5.93, 25.85], [-2.03, 3.5, 27.8], [-0.0, 4.59, 30.17], [-2.32, 5.74, 30.94], [-0.0, 5.12, 54.76], [0.0, 1.55, 54.25], [-1.71, -0.22, 52.08], [-8.56, 3.33, 52.08], [0.0, 5.11, 52.18], [-0.0, 1.55, 49.87], [-0.0, 5.11, 49.25], [-0.0, 1.56, 46.76], [0.0, 5.11, 46.15], [-8.56, 3.33, 43.96], [-1.71, -0.22, 43.96], [0.0, 1.56, 43.96], [-0.0, 5.11, 41.78], [-0.0, 1.56, 41.16], [-0.0, 5.11, 38.67], [0.0, 1.56, 38.06], [-1.7, -0.23, 36.02], [-8.56, 3.32, 36.02], [-10.27, 1.55, 36.08], [-10.27, -1.89, 33.77], [-10.27, 1.45, 33.28], [-6.85, -1.99, 54.76], [-6.84, 1.55, 54.25], [-8.56, -0.22, 52.08], [-5.13, -0.22, 52.08], [-6.84, -2.0, 52.18], [-6.85, 1.55, 49.87], [-6.85, -2.0, 49.25], [-6.85, 1.56, 46.76], [-6.84, -2.0, 46.15], [-5.14, -0.22, 43.96], [-8.56, -0.22, 43.96], [-6.85, 1.56, 43.96], [-6.85, -2.0, 41.78], [-6.85, 1.56, 41.16], [-6.85, -2.0, 38.67], [-6.84, 1.56, 38.06], [-8.54, -0.21, 35.96], [-5.14, -0.24, 35.72], [-6.85, -2.02, 35.85], [-7.14, 1.65, 33.74], [-7.22, -2.3, 33.14], [-3.42, 1.57, 54.76], [-3.42, 5.1, 54.25], [-5.14, 3.33, 52.08], [-1.71, 3.33, 52.08], [-3.42, 1.56, 52.18], [-3.42, 5.11, 49.87], [-3.42, 1.56, 49.25], [-3.42, 5.11, 46.76], [-3.42, 1.56, 46.15], [-1.71, 3.33, 43.96], [-5.13, 3.33, 43.96], [-3.42, 5.12, 43.96], [-3.42, 1.55, 41.78], [-3.42, 5.11, 41.16], [-3.42, 1.56, 38.67], [-3.42, 5.11, 38.06], [-5.12, 3.31, 35.72], [-1.73, 3.35, 35.96], [-3.42, 1.54, 35.85], [-3.12, 5.21, 33.74], [-3.05, 1.27, 33.14]], "largest_force_eV_per_A": 0.066}, "notes_on_the_results": {"warnings": ["The slab of SrIn₂P₂ carries a field, by which its levels are put 0.36 eV lower at the interface than in its middle. The values are less sure for that.", "Alone, the slab of SrIn₂P₂ has states deep in its gap, as a face that isn't fully reconstructed does. Its bare levels, the dipole and the work may therefore be far from a real surface's, and so may the line-up where the crystals hardly bond.", "In r²SCAN's narrower gaps the two crystals' bands overlap, so charge that passes between them may make the offsets too small."]}, "run_times": ["structure search with the learned potential PET-MAD and D3 (138 atoms): 137 s on 16 vCPUs (AMD EPYC).", "r²SCAN+rVV10 potentials and edges of a bulk crystal in our DFT code, 2 runs (7 to 10 atoms): 7 to 9 s each on 16 vCPUs (Intel Xeon).", "HSE06 band edges of a bulk crystal in our DFT code, 2 runs (7 to 10 atoms): 7 to 8 s each on 16 vCPUs (AMD EPYC).", "r²SCAN+rVV10 relaxation of a slab in our DFT code, 3 runs (63 to 138 atoms): 165 to 995 s each on 16 vCPUs (AMD EPYC, Intel Xeon).", "r²SCAN+rVV10 single point of a slab in our DFT code, 3 runs (63 to 138 atoms): 56 to 153 s each on 16 vCPUs (AMD EPYC, Intel Xeon)."]}